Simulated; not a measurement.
{"material": "P4₂/nmc ZrO₂(101) on P4₂/nmc HfO₂(101)", "family": "junctions of semiconductors and insulators", "design": {"substrate": "HfO2 P4_2/nmc", "film": "ZrO2 P4_2/nmc", "fit": 1}, "method": "One abrupt interface between two stoichiometric slabs in vacuum, at 0 K, with the film strained to the substrate. Indices are on the axes of each space group's standard setting. Each crystal was relaxed beforehand in r²SCAN+rVV10 in VASP. The learned potential PET-MAD ranked its faces and endings, and with D3 chose the arrangement, and but for magnetic metals and some other magnets set the film's thinning and inner displacements and each slab's far face, which DFT holds as they are. r²SCAN+rVV10 in our DFT code (PAW, 480 eV, dipole correction) relaxed up to 6 Å on each side of the interface, and the same atoms of each slab alone, for up to three pairs of endings. The values are those of the pair with the highest work of separation less the cost of its two cuts, which is the potential's less what the bare slabs gain in DFT. Band edges are those of the unstrained bulk crystals in HSE06, plus any spin–orbit shift from r²SCAN in VASP, lined up by the atoms' potentials in each slab's middle, and followed to the interface along any field there.", "check_against_measurements": {"summary": "The valence offsets were compared with published measurements on 103 pairs, whatever face was measured, and the conduction offsets on 40, many of them derived from measured gaps. They were 0.91 and 0.93 eV off (root mean square). Half of the valence offsets were within 0.38 eV, but 19 missed by over 1 eV, and the worst by 3.9 eV. Sorted afterwards, those with a face that is said to be made neutral by a partly filled plane, or with a warning of a field, did no better than predicting no change, and those with a gap of over 6 eV were about 1.2 eV off. The work and the dipole are unchecked. About a fifth of the library was added after this comparison: most of its magnets, ordered alloys and semimetals, every crystal of over 24 atoms, and those with Pr, Nd or a noble gas.", "properties": {"valence offset": {"bar": "missed, with a mean error in a change of 0.92 eV, against a bar of 0.35 and 1.76 for predicting no change", "least_change_taken_as_resolved": "0.95 eV"}, "conduction offset": {"bar": "missed, with a mean error in a change of 0.70 eV, against a bar of 0.35 and 1.42 for predicting no change", "least_change_taken_as_resolved": "0.95 eV"}}}, "warnings": ["Nothing tests how far the two crystals would react in time, or whether this interface could be grown. Other faces, endings or oxygen contents can give very different values."], "caution": "Some of these results are doubtful; see the notes after them.", "substrate": {"formula": "HfO2", "space_group": "P4_2/nmc", "lattice_lengths_A": [3.564, 3.564, 5.152], "face": "(101)", "cells_in_the_ending": 1, "outer_planes_before_relaxing": "O₂, Hf₂ at 0.9 Å, O₂ at 1.6 Å, O₂ at 3.1 Å", "on_the_relaxed_bare_face": "each element's outermost atom lies at a depth of 0.0 Å for O and 0.8 Å for Hf", "hse06_gap_eV": 6.3, "r2scan_rvv10_gap_without_spin_orbit_coupling_eV": 5.16, "spin_orbit_coupling_included": true, "bare_ionisation_energy_eV": 8.32, "bare_electron_affinity_eV": 2.02}, "film": {"formula": "ZrO2", "space_group": "P4_2/nmc", "lattice_lengths_A": [3.596, 3.596, 5.201], "face": "(101)", "cells_in_the_ending": 1, "outer_planes_before_relaxing": "O₂, Zr₂ at 0.9 Å, O₂ at 1.6 Å, O₂ at 3.1 Å", "on_the_relaxed_bare_face": "each element's outermost atom lies at a depth of 0.0 Å for O and 0.8 Å for Zr", "note": "The lattice lengths are the unstrained crystal's, and the bare levels the strained film's.", "hse06_gap_eV": 5.69, "r2scan_rvv10_gap_without_spin_orbit_coupling_eV": 4.58, "spin_orbit_coupling_included": true, "bare_ionisation_energy_eV": 8.35, "bare_electron_affinity_eV": 2.66}, "fit": "1 cell of ZrO₂(101) on 1 of HfO₂(101), with [010] along [010], in 22.3 Å² and 84 atoms; the film is strained by −0.9% and −0.9% in the plane and +1.8% along its normal", "values": {"valence_offset_eV": -0.09, "conduction_offset_eV": -0.7, "work_of_separation_J_per_m2": 2.97, "shortest_distance_across_A": 2.07, "interface_dipole_eV": -0.06, "alignment": "between types I and II, as the two valence edges are nearly level"}, "standard_errors": {}, "definitions": {"valence_offset_eV": "The film's valence edge less the substrate's.", "conduction_offset_eV": "The film's conduction edge less the substrate's.", "work_of_separation_J_per_m2": "The energy to part the interface into two relaxed slabs, with the film still strained.", "shortest_distance_across_A": "The shortest distance between an atom of the substrate and one of the film.", "interface_dipole_eV": "How far joining raises the film's levels against the substrate's, from where a common vacuum level puts them."}, "search": ["the learned potential PET-MAD, with D3's dispersion, relaxed 32 placings, and has a work of separation of 2.94 J/m² for this one", "HfO₂ ends, before relaxing and in one cell of its face, in O₂, Hf₂ at 0.9 Å, O₂ at 1.6 Å, O₂ at 3.1 Å", "ZrO₂ ends, before relaxing and in one cell of its face, in O₂, Zr₂ at 0.9 Å, O₂ at 1.6 Å, O₂ at 3.1 Å"], "other_endings": [], "bonding": "shortest distance across 2.07 Å (O–Hf, the film's atom first); contacts within 1.17 times their covalent radii and 0.7 Å of both atoms' shortest: O–Hf 9.0 per nm² at 2.07–2.39 Å, Zr–O 9.0 per nm² at 2.07–2.43 Å", "structure": {"cell_A": [[3.564, 0.0, 0.0], [0.0, 6.265, 0.0], [0.0, 0.0, 53.76]], "symbols": "O O Hf Hf O O O O Hf Hf O O O O Hf Hf O O O O Hf Hf O O O O Hf Hf O O O O Hf Hf O O O O Hf Hf O O O O Zr Zr O O O O Zr Zr O O O O Zr Zr O O O O Zr Zr O O O O Zr Zr O O O O Zr Zr O O O O Zr Zr O O", "substrate_atoms": 42, "positions_from_the_learned_potential_A": [[1.77, 5.68, 6.74], [0.0, 2.24, 6.94], [0.01, 4.52, 7.67], [1.78, 1.3, 7.57], [1.79, 3.64, 8.25], [3.56, 0.11, 8.5], [1.78, 1.51, 9.64], [0.0, 4.26, 9.9], [0.0, 0.28, 10.54], [1.78, 3.38, 10.5], [1.78, 5.68, 11.12], [0.0, 2.15, 11.39], [1.78, 3.57, 12.58], [0.0, 0.02, 12.86], [0.0, 2.3, 13.45], [1.78, 5.43, 13.45], [1.78, 1.45, 14.05], [0.0, 4.17, 14.33], [1.78, 5.59, 15.51], [0.0, 2.05, 15.8], [0.0, 4.33, 16.39], [1.78, 1.2, 16.39], [1.78, 3.47, 16.98], [0.0, 6.2, 17.26], [1.78, 1.36, 18.44], [0.0, 4.08, 18.73], [0.0, 0.09, 19.32], [1.78, 3.22, 19.32], [1.78, 5.5, 19.91], [0.0, 1.96, 20.19], [1.78, 3.39, 21.37], [3.56, 6.09, 21.67], [3.56, 2.11, 22.25], [1.78, 5.25, 22.27], [1.78, 1.27, 22.84], [0.0, 3.96, 23.15], [1.79, 5.41, 24.32], [3.56, 1.83, 24.62], [3.55, 4.12, 25.2], [1.77, 1.0, 25.22], [1.78, 3.28, 25.79], [0.01, 5.97, 26.11], [3.54, 1.4, 47.02], [1.78, 4.84, 46.82], [1.79, 2.57, 46.09], [3.55, 5.79, 46.17], [3.56, 3.45, 45.49], [1.77, 0.71, 45.24], [3.55, 5.58, 44.08], [1.78, 2.84, 43.82], [1.77, 0.56, 43.18], [3.56, 3.71, 43.19], [3.56, 1.42, 42.58], [1.77, 4.96, 42.29], [3.56, 3.52, 41.1], [1.78, 0.84, 40.8], [1.77, 4.82, 40.22], [3.56, 1.66, 40.16], [3.56, 5.65, 39.6], [1.78, 2.96, 39.28], [3.56, 1.49, 38.09], [1.78, 5.08, 37.79], [1.77, 2.79, 37.21], [3.56, 5.9, 37.15], [3.56, 3.62, 36.59], [1.78, 0.94, 36.27], [3.56, 5.73, 35.08], [1.78, 3.05, 34.78], [1.77, 0.76, 34.2], [3.56, 3.88, 34.14], [3.56, 1.59, 33.58], [1.78, 5.17, 33.26], [3.56, 3.72, 32.08], [1.78, 1.03, 31.78], [1.78, 5.02, 31.2], [3.56, 1.87, 31.16], [3.56, 5.86, 30.58], [1.78, 3.16, 30.28], [3.56, 1.72, 29.09], [1.78, 5.28, 28.78], [1.77, 3.0, 28.21], [3.56, 6.12, 28.16], [3.56, 3.84, 27.58], [1.78, 1.15, 27.28]], "relaxed_positions_A": [[1.77, 5.68, 6.74], [0.0, 2.24, 6.94], [0.01, 4.52, 7.67], [1.78, 1.3, 7.57], [1.79, 3.64, 8.25], [3.56, 0.11, 8.5], [1.78, 1.51, 9.64], [0.0, 4.26, 9.9], [0.0, 0.28, 10.54], [1.78, 3.38, 10.5], [1.78, 5.68, 11.12], [0.0, 2.15, 11.39], [1.78, 3.57, 12.58], [0.0, 0.02, 12.86], [0.0, 2.3, 13.45], [1.78, 5.43, 13.45], [1.78, 1.45, 14.05], [0.0, 4.17, 14.33], [1.78, 5.59, 15.51], [0.0, 2.05, 15.8], [0.0, 4.33, 16.39], [1.78, 1.2, 16.39], [1.78, 3.47, 16.98], [0.0, 6.2, 17.26], [1.78, 1.36, 18.44], [0.0, 4.08, 18.73], [0.0, 0.09, 19.32], [1.78, 3.22, 19.32], [1.78, 5.5, 19.91], [0.0, 1.96, 20.19], [1.78, 3.39, 21.38], [3.56, 6.09, 21.67], [3.56, 2.11, 22.25], [1.78, 5.25, 22.27], [1.78, 1.26, 22.85], [0.0, 3.96, 23.15], [1.79, 5.41, 24.32], [3.56, 1.84, 24.62], [3.56, 4.12, 25.2], [1.78, 1.0, 25.22], [1.78, 3.27, 25.79], [0.0, 5.97, 26.1], [3.54, 1.41, 47.03], [1.78, 4.86, 46.82], [1.8, 2.58, 46.09], [3.56, 5.8, 46.17], [3.57, 3.46, 45.49], [1.77, 0.72, 45.24], [3.56, 5.59, 44.08], [1.78, 2.85, 43.82], [1.78, 0.57, 43.18], [3.56, 3.72, 43.2], [3.56, 1.43, 42.59], [1.78, 4.97, 42.29], [3.56, 3.53, 41.11], [1.78, 0.85, 40.8], [1.78, 4.83, 40.23], [3.56, 1.67, 40.17], [3.56, 5.66, 39.61], [1.78, 2.97, 39.29], [3.56, 1.5, 38.1], [1.78, 5.09, 37.79], [1.78, 2.8, 37.22], [3.56, 5.91, 37.16], [3.56, 3.63, 36.6], [1.78, 0.95, 36.28], [3.56, 5.74, 35.09], [1.78, 3.06, 34.78], [1.78, 0.77, 34.21], [3.56, 3.89, 34.15], [3.56, 1.61, 33.59], [1.78, 5.18, 33.27], [3.56, 3.73, 32.08], [1.78, 1.04, 31.78], [1.78, 5.03, 31.2], [3.56, 1.87, 31.15], [3.56, 5.87, 30.58], [1.78, 3.16, 30.28], [3.56, 1.73, 29.08], [1.78, 5.28, 28.78], [1.78, 3.01, 28.2], [3.56, 6.13, 28.16], [3.56, 3.85, 27.57], [1.78, 1.15, 27.28]], "largest_force_eV_per_A": 0.058}, "notes_on_the_results": {"warnings": ["The slab of ZrO₂ carries a field, by which its levels are put 0.13 eV lower at the interface than in its middle. The values are less sure for that."]}, "run_times": ["structure search with the learned potential PET-MAD and D3 (84 atoms): 200 s on 16 vCPUs (AMD EPYC).", "r²SCAN+rVV10 potentials and edges of a bulk crystal in our DFT code, 2 runs (6 atoms): 4 s each on 16 vCPUs (AMD EPYC).", "HSE06 band edges of a bulk crystal in our DFT code, 2 runs (6 atoms): 6 to 7 s each on 16 vCPUs (AMD EPYC).", "r²SCAN+rVV10 relaxation of a slab in our DFT code, 3 runs (42 to 84 atoms): 72 to 133 s each on 16 vCPUs (AMD EPYC, Intel Xeon).", "r²SCAN+rVV10 single point of a slab in our DFT code, 3 runs (42 to 84 atoms): 16 to 64 s each on 16 vCPUs (AMD EPYC)."]}